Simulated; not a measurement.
{"property": "wetting of a surface by a metal: the energies of its first pseudomorphic layers", "metal": "Os", "substrate": "Ta(110)", "series": ["Whole layers on Ta(110), by the metal", "Whole layers of Os, by the substrate"], "slab": "The slab was cut from the bulk crystal, and its lowest 2 atoms are held. Its cell has 8 atoms.", "method": "Plane-wave PAW DFT, with a dipole correction, a 17×15 k-mesh and 0.15 eV of Gaussian smearing, from which the energies are extrapolated to none. r²SCAN+rVV10 (cutoff 570 eV) chose the structures. PBEsol (420 eV), rev-vdW-DF2 (420 eV) and RPBE (420 eV) relaxed those again wherever they give a value, with no wider search. Each of these has its own lattice constant. In the DFT code each final energy had a search for lower electronic states with collinear spins, which doesn't try every magnetic order. There is no spin–orbit, zero-point or thermal term, and no vibrations were calculated. The free atom is in each method's lowest state, which needn't be the real atom's.", "search": "Each layer has one atom in the face's smallest cell. It was relaxed from each deep hollow of the best stack so far. Each method then relaxed the best again from a shifted start with no symmetry, while the other places may be saddles. The buried layer began as the first, with its atom and the substrate's top one swapped. The face's smallest cell allows nothing with a longer period, such as a slightly denser or looser layer, a dislocation, a ripple, or an alloy or antiferromagnetic order within a layer, any of which could lie lower. The clean face is unreconstructed too, which favours wetting where the real one reconstructs.", "definitions": "A layer's energy is the best stack's with it less the best without it, for each atom, over the unstrained bulk metal. If the first is negative, a whole layer is lower than large islands on this bare surface, so the metal wets it in equilibrium. If it's positive, this pseudomorphic layer alone doesn't wet.", "known_errors": "This method missed our own mark against measurements. In r²SCAN+rVV10 the first layer's sign gave the observed growth in 29 of 35 pairs, and wrongly said 'wets' in 1 and 'does not wet' in 5, while guessing that metals alone are wetted gets 29. Most of the latter misses are cobalt's. Real growth needn't be in equilibrium, and no nitride or carbide was among those pairs. On twelve of their own faces, metals' layers, which should be zero, were within 0.04 eV of it (about 1% of their cohesive energies). The smallest cell can hold a layer that isn't stable. Growing a stack layer by layer can miss a lower one. ", "layers'_energies_over_the_bulk_metal_eV": {"layer 1": {"r²SCAN+rVV10": 0.15, "PBEsol": 0.25, "rev-vdW-DF2": 0.18, "RPBE": 0.1}, "layer 2": {"r²SCAN+rVV10": 1.01, "PBEsol": 0.93, "rev-vdW-DF2": 0.89, "RPBE": 0.92}, "layer 3": {"r²SCAN+rVV10": 0.57, "PBEsol": 0.55, "rev-vdW-DF2": 0.52, "RPBE": 0.53}}, "agreement_on_the_sign": {"layer 1": "all 4 methods agree", "layer 2": "all 4 methods agree", "layer 3": "all 4 methods agree"}, "first_layer's_change_of_the_surface_energy_J_per_m2": {"r²SCAN+rVV10": 0.32, "PBEsol": 0.53, "rev-vdW-DF2": 0.38, "RPBE": 0.19}, "first_layer's_binding_against_free_atoms_eV": {"r²SCAN+rVV10": 8.41, "PBEsol": 9.21, "rev-vdW-DF2": 8.53, "RPBE": 7.5}, "first_layer_buried_under_the_substrate's_top_layer_over_lying_on_it_eV": {"r²SCAN+rVV10": -0.25, "PBEsol": -0.25, "rev-vdW-DF2": -0.22, "RPBE": -0.15}, "free_atom's_unpaired_electrons": {"r²SCAN+rVV10": 4.0, "PBEsol": 4.0, "rev-vdW-DF2": 4.0, "RPBE": 4.0}, "bulk_metal_cohesive_energy_eV": {"r²SCAN+rVV10": 8.56, "PBEsol": 9.46, "rev-vdW-DF2": 8.71, "RPBE": 7.59}, "in_r²SCAN+rVV10": {"surface_cell_ang": [[2.853, 0.0], [1.902, 2.69]], "bulk_metal": "hcp, with a = 2.731 Å and c = 4.309 Å", "principal_strains_of_the_layers_percent": {"against its own hcp (0001)": [20.6, -1.5], "against bcc (110) at the same volume per atom": [8.7, 8.7]}, "clean_slab": {"work_function_eV": 4.94}, "with 1 layer": {"neighbours_beneath_from_the_first_layer_up": ["2 Ta at 2.56 Å, and straight above Ta at a depth of 4.30 Å"], "bader_charges_from_the_first_layer_up_e": [-0.64], "Hirshfeld_moments_from_the_first_layer_up_muB": [0.0], "top_layer's_d_band_centre_within_-10_to_8_eV_of_the_Fermi_level_eV": -1.46, "work_function_eV": 4.53, "atoms_ang": ["Ta 0.000 0.000 2.000", "Ta 0.951 1.345 4.329", "Ta 0.000 -0.001 6.644", "Ta 0.952 1.342 8.977", "Ta 0.001 -0.004 11.312", "Ta 0.953 1.339 13.638", "Ta 0.002 -0.007 15.964", "Ta 0.954 1.337 18.308", "Os 1.905 2.681 20.263"]}, "with 2 layers": {"neighbours_beneath_from_the_first_layer_up": ["2 Ta at 2.67 Å and 1 Ta at 3.06 Å", "1 Os at 2.54 Å, 1 Os at 2.61 Å and 1 Os at 2.62 Å"], "bader_charges_from_the_first_layer_up_e": [-0.4, -0.11], "Hirshfeld_moments_from_the_first_layer_up_muB": [0.0, 0.0], "top_layer's_d_band_centre_within_-10_to_8_eV_of_the_Fermi_level_eV": -1.53, "work_function_eV": 5.04, "atoms_ang": ["Ta 0.000 0.000 2.000", "Ta 0.951 1.345 4.329", "Ta 0.001 -0.001 6.643", "Ta 0.953 1.343 8.973", "Ta 0.006 -0.005 11.309", "Ta 0.965 1.333 13.639", "Ta 0.021 -0.017 15.959", "Ta 0.897 1.381 18.285", "Os 1.764 2.786 20.379", "Os 3.253 3.747 22.298"]}, "with 3 layers": {"neighbours_beneath_from_the_first_layer_up": ["1 Ta at 2.66 Å, 1 Ta at 2.67 Å and 1 Ta at 3.11 Å, and straight above Ta at a depth of 4.40 Å", "1 Os at 2.63 Å and 2 Os at 2.69 Å", "1 Os at 2.55 Å and 2 Os at 2.59 Å, and straight above Os at a depth of 3.93 Å"], "top_layer's_other_places_over_this_one_eV": {"2 Os at 2.56 Å and 1 Os at 2.62 Å": 0.4}, "bader_charges_from_the_first_layer_up_e": [-0.54, 0.1, -0.09], "Hirshfeld_moments_from_the_first_layer_up_muB": [0.03, 0.03, 0.48], "top_layer's_d_band_centre_within_-10_to_8_eV_of_the_Fermi_level_eV": -1.51, "work_function_eV": 5.04, "atoms_ang": ["Ta 0.000 0.000 2.000", "Ta 0.951 1.345 4.329", "Ta -0.002 0.001 6.643", "Ta 0.948 1.347 8.975", "Ta -0.001 0.000 11.310", "Ta 0.952 1.344 13.635", "Ta 0.007 -0.005 15.972", "Ta 0.907 1.376 18.275", "Os 1.836 2.736 20.370", "Os 3.316 3.707 22.398", "Os 6.608 5.413 24.297"]}, "with the buried layer": {"top_atoms_ang": ["Ta 0.953 1.341 13.637", "Ta 0.003 -0.004 15.943", "Os 0.954 1.341 18.058", "Ta 1.905 2.686 20.078"]}}, "run_times": ["r²SCAN+rVV10 relaxation of a bulk metal in the DFT code, 2 runs (1 to 2 atoms): 12 to 18 s each on 8 vCPUs (AMD EPYC).", "r²SCAN+rVV10 relaxation of a clean slab (8 atoms): 150 s on 16 vCPUs (AMD EPYC).", "r²SCAN+rVV10 relaxation of whole layers, with the search for lower states, in the DFT code, 9 runs (9 to 11 atoms): 559 to 4,045 s each on 8 vCPUs (AMD EPYC, Intel Xeon).", "r²SCAN+rVV10 relaxation of whole layers from a shifted start, with no symmetry, in the DFT code, 4 runs (9 to 11 atoms): 113 to 565 s each on 8 vCPUs (AMD EPYC).", "PBEsol relaxation of a bulk metal in the DFT code, 2 runs (1 to 2 atoms): 8 to 9 s each on 8 vCPUs (AMD EPYC).", "PBEsol relaxation of a clean slab (8 atoms): 16 s on 16 vCPUs (AMD EPYC).", "PBEsol relaxation of whole layers, with the search for lower states, in the DFT code, 4 runs (9 to 11 atoms): 129 to 257 s each on 8 vCPUs (AMD EPYC).", "PBEsol relaxation of whole layers from a shifted start, with no symmetry, in the DFT code, 4 runs (9 to 11 atoms): 53 to 84 s each on 8 vCPUs (AMD EPYC).", "rev-vdW-DF2 relaxation of a bulk metal in the DFT code, 2 runs (1 to 2 atoms): 11 to 17 s each on 8 vCPUs (AMD EPYC).", "rev-vdW-DF2 relaxation of a clean slab (8 atoms): 24 s on 16 vCPUs (AMD EPYC).", "rev-vdW-DF2 relaxation of whole layers, with the search for lower states, in the DFT code, 4 runs (9 to 11 atoms): 170 to 304 s each on 8 vCPUs (AMD EPYC).", "rev-vdW-DF2 relaxation of whole layers from a shifted start, with no symmetry, in the DFT code, 4 runs (9 to 11 atoms): 55 to 109 s each on 8 vCPUs (AMD EPYC).", "RPBE relaxation of a bulk metal in the DFT code, 2 runs (1 to 2 atoms): 9 s each on 8 vCPUs (AMD EPYC).", "RPBE relaxation of a clean slab (8 atoms): 25 s on 16 vCPUs (AMD EPYC).", "RPBE relaxation of whole layers, with the search for lower states, in the DFT code, 4 runs (9 to 11 atoms): 125 to 294 s each on 8 vCPUs (AMD EPYC, Intel Xeon).", "RPBE relaxation of whole layers from a shifted start, with no symmetry, in the DFT code, 4 runs (9 to 11 atoms): 41 to 109 s each on 8 vCPUs (AMD EPYC).", "r²SCAN+rVV10 single point of a clean slab, with the search for lower states, in the DFT code (8 atoms): 246 s on 16 vCPUs (AMD EPYC).", "r²SCAN+rVV10 states of a free atom in the DFT code (1 atoms): 363 s on 8 vCPUs (AMD EPYC).", "PBEsol single point of a clean slab, with the search for lower states, in the DFT code (8 atoms): 59 s on 16 vCPUs (AMD EPYC).", "PBEsol states of a free atom in the DFT code (1 atoms): 23 s on 8 vCPUs (AMD EPYC).", "rev-vdW-DF2 single point of a clean slab, with the search for lower states, in the DFT code (8 atoms): 64 s on 16 vCPUs (AMD EPYC).", "rev-vdW-DF2 states of a free atom in the DFT code (1 atoms): 43 s on 8 vCPUs (AMD EPYC).", "RPBE single point of a clean slab, with the search for lower states, in the DFT code (8 atoms): 56 s on 16 vCPUs (AMD EPYC).", "RPBE states of a free atom in the DFT code (1 atoms): 55 s on 8 vCPUs (AMD EPYC)."]}